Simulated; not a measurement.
{"material": "R-3 MgPdF₆(01-12) on Pnma SrCaSn(100)", "family": "junctions of semiconductors and insulators", "design": {"substrate": "SrCaSn", "film": "MgPdF6", "fit": 1}, "method": "Our DFT code. r²SCAN+rVV10 with PAW at 480 eV and a dipole correction, on two stoichiometric slabs that meet at one interface, in vacuum. A metal's slab is about 12 Å thick, and another's about 18 to 22 Å, or less in the densest crystals. The learned potential PET-MAD, with D3, thins the strained film, relaxes each slab's far face, and searches the placings of a few stored endings. It moves a magnetic metal, and some other magnets, only as a whole, and those thin as a usual metal does. For up to three pairs of endings, DFT then relaxes up to 6 Å on each side of the interface, with the rest of the film rigid, and the same atoms of each slab alone. The values are those of the pair with the highest work of separation less the cost of its two cuts, which is the potential's less what the bare slabs gain in DFT. Band edges are the unstrained bulk crystals' in HSE06, plus spin–orbit shifts from r²SCAN in VASP where an element is as heavy as Cu (in a magnet, only with Se, Br, Te or I). They are lined up by the atoms' potentials in each slab's middle, and followed to the interface along any field there. Where a metal's carriers enter r²SCAN's own bands, they are read just behind the relaxed atoms. The crystals were relaxed once beforehand in VASP's r²SCAN+rVV10, and PET-MAD ranked their faces.", "check_against_measurements": {"summary": "The valence offsets were compared with published measurements on 103 pairs, whatever face was measured, and the conduction offsets on 40, many of them derived from measured gaps. They were 0.91 and 0.93 eV off (root mean square). Half of the valence offsets were within 0.38 eV, but 19 missed by over 1 eV, and the worst by 3.9 eV. Sorted afterwards, those with a face that is said to be made neutral by a partly filled plane, or with a warning of a field, did no better than predicting no change, and those with a gap of over 6 eV were about 1.2 eV off. The work and the dipole are unchecked. About a fifth of the library was added after this comparison: most of its magnets, ordered alloys and semimetals, every crystal of over 24 atoms, and those with Pr, Nd or a noble gas.", "properties": {"valence offset": {"bar": "missed, with a mean error in a change of 0.92 eV, against a bar of 0.35 and 1.76 for predicting no change", "least_change_taken_as_resolved": "0.95 eV"}, "conduction offset": {"bar": "missed, with a mean error in a change of 0.70 eV, against a bar of 0.35 and 1.42 for predicting no change", "least_change_taken_as_resolved": "0.95 eV"}}}, "known_limit": "Our DFT code often warns that a k-mesh, which is shifted off Γ, lacks the crystal's symmetry. For 107 bulk crystals with that warning, the HSE06 gaps were within 0.1 eV of VASP's. Its effect on the slabs is untested.", "no_result": "In the learned potential PET-MAD the two crystals' atoms mix at once, so the search found no abrupt interface.", "run_times": ["HSE06 band edges of a bulk crystal in our DFT code, 2 runs (8 to 12 atoms): 14 to 21 s each on 16 vCPUs (AMD EPYC, Intel Xeon).", "r²SCAN+rVV10 potentials and edges of a bulk crystal in our DFT code, 2 runs (8 to 12 atoms): 11 to 14 s each on 16 vCPUs (AMD EPYC, Intel Xeon)."]}